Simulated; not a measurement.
{"series": "Selective deposition: each precursor on a layer of BuSH [butanethiol] on bare Cu(111)", "what_changes": "the precursor", "about": "These values are gathered from the members' own records, and the series may have further members that aren't given here. A pair of members is compared in the methods that have both. The methods disagree on it if two put it in opposite orders, each by more than any stated margin, and it's otherwise too close to tell if one is within that margin. Signs are counted likewise. A percentage is null where the mean size is within the margin. Agreement between methods doesn't show that they're right.", "quantities": [{"quantity": "the whole precursor's adsorption energy on the full layer, in eV", "methods_and_checks": ["Plane-wave PAW DFT on slabs in the DFT code. Learned potentials proposed the structures, r²SCAN+rVV10 converged them, and any other method is a single point on those. Energies have no zero-point terms. Each member has the fastest of its searched reactions, by transition-state theory at 250 °C and 10 Pa, so the sort can change along the series. A product can fall back until its by-product leaves, or until a further step uses it up, which is assumed to take a second. An H atom that splits off an arriving molecule on a metal is assumed not to return. The layer is one packing in a small periodic cell, on an ideal slab, and a missing molecule repeats in every cell. A real layer has a range of gaps, and boundaries and dirt, and can spread aside to make room. A co-reactant can also change it, as by hydrolysing a silane's remaining ligands. So these numbers don't say whether a real film grows. No barrier in a layer has been checked against a measurement. Forty cases on layers were searched again, from another seed and with twice the effort. In r²SCAN+rVV10, 76 bound states moved by 0.06 eV on average (5% of the binding), and three were lower by 0.2 to 0.9 eV. 126 reactions' tops moved by 0.15 eV (13% of their mean distance from the gas's level): 12 were lower by 0.2 to 1.3 eV, and 14 higher by 0.2 to 1.0. So the fastest rate at 250 °C moved over a hundredfold on 17 of 75 faces. Both searches share their potentials and their rules for sites, and can miss the same path. These are calculated steps on ideal slabs, and no forecast of whether or where a film grows, even where the methods agree. A rule that we built on such steps called 22 of 50 published cases of selective deposition rightly (44%), where always saying “no selectivity” gets 25."], "members": [{"member": "AlCl₃ [aluminium trichloride]", "r²SCAN+rVV10": -0.41, "rev-vdW-DF2": -0.38, "optB88-vdW": -0.52}, {"member": "AlEt₃ [triethylaluminium]", "r²SCAN+rVV10": -0.49, "rev-vdW-DF2": -0.46, "optB88-vdW": -0.68}, {"member": "AlHMe₂ [hydridodimethylaluminium]", "r²SCAN+rVV10": -0.32, "rev-vdW-DF2": -0.3, "optB88-vdW": -0.43}, {"member": "AlH₃(NMe₃) [trihydrido(trimethylamine)aluminium]", "r²SCAN+rVV10": -0.25, "rev-vdW-DF2": -0.26, "optB88-vdW": -0.4}, {"member": "AlMe₂(OiPr) [isopropoxodimethylaluminium]", "r²SCAN+rVV10": -0.38, "rev-vdW-DF2": -0.35, "optB88-vdW": -0.54}, {"member": "AlMe₃ [trimethylaluminium]", "r²SCAN+rVV10": -0.31, "rev-vdW-DF2": -0.31, "optB88-vdW": -0.46}, {"member": "Co(CO)₃(NO) [tricarbonyl(nitrosyl)cobalt]", "r²SCAN+rVV10": -0.31, "rev-vdW-DF2": -0.29, "optB88-vdW": -0.44}, {"member": "CoCp(CO)₂ [dicarbonyl(cyclopentadienyl)cobalt]", "r²SCAN+rVV10": -0.37, "rev-vdW-DF2": -0.35, "optB88-vdW": -0.53}, {"member": "Hf(NEtMe)₄ [tetrakis(ethylmethylamido)hafnium]", "r²SCAN+rVV10": -0.58, "rev-vdW-DF2": -0.53, "optB88-vdW": -0.84}, {"member": "HfCl₄ [hafnium tetrachloride]", "r²SCAN+rVV10": -0.3, "rev-vdW-DF2": -0.29, "optB88-vdW": -0.44}, {"member": "HfCp(OMe)₃ [(cyclopentadienyl)trimethoxohafnium]", "r²SCAN+rVV10": -0.42, "rev-vdW-DF2": -0.39, "optB88-vdW": -0.62}, {"member": "HfCp₂Cl₂ [dichlorobis(cyclopentadienyl)hafnium]", "r²SCAN+rVV10": -0.45, "rev-vdW-DF2": -0.43, "optB88-vdW": -0.65}, {"member": "HfI₄ [hafnium tetraiodide]", "r²SCAN+rVV10": -0.39, "rev-vdW-DF2": -0.38, "optB88-vdW": -0.58}, {"member": "MoCl₅ [molybdenum pentachloride]", "note": "It's held by a transfer of charge, with no bond, and so this depends on its coverage.", "r²SCAN+rVV10": -1.27, "rev-vdW-DF2": -1.06, "optB88-vdW": -1.26}, {"member": "MoO₂Cl₂ [dichlorodioxomolybdenum]", "r²SCAN+rVV10": -0.55, "rev-vdW-DF2": -0.5, "optB88-vdW": -0.64}, {"member": "NiCp₂ [bis(cyclopentadienyl)nickel]", "r²SCAN+rVV10": -0.32, "rev-vdW-DF2": -0.31, "optB88-vdW": -0.48}, {"member": "Ru(EtCp)₂ [bis(ethylcyclopentadienyl)ruthenium]", "r²SCAN+rVV10": -0.45, "rev-vdW-DF2": -0.42, "optB88-vdW": -0.65}, {"member": "Ru(cymene)(chd) [(1,3-cyclohexadiene)(p-cymene)ruthenium]", "r²SCAN+rVV10": -0.54, "rev-vdW-DF2": -0.51, "optB88-vdW": -0.79}, {"member": "RuO₄ [ruthenium tetroxide]", "note": "It's held by a transfer of charge, with no bond, and so this depends on its coverage.", "r²SCAN+rVV10": -0.9, "rev-vdW-DF2": -0.8, "optB88-vdW": -0.94}, {"member": "Si(NCO)₄ [tetrakis(isocyanato)silane]", "r²SCAN+rVV10": -0.41, "rev-vdW-DF2": -0.36, "optB88-vdW": -0.56}, {"member": "SiH₂(NEt₂)₂ [bis(diethylamino)silane]", "r²SCAN+rVV10": -0.46, "rev-vdW-DF2": -0.44, "optB88-vdW": -0.71}, {"member": "SiH₂I₂ [diiodosilane]", "r²SCAN+rVV10": -0.29, "rev-vdW-DF2": -0.29, "optB88-vdW": -0.43}, {"member": "SiH₃(NiPr₂) [(diisopropylamino)silane]", "r²SCAN+rVV10": -0.36, "rev-vdW-DF2": -0.35, "optB88-vdW": -0.54}, {"member": "Si₂Cl₆ [hexachlorodisilane]", "r²SCAN+rVV10": -0.32, "rev-vdW-DF2": -0.34, "optB88-vdW": -0.56}, {"member": "TaCl₅ [tantalum pentachloride]", "r²SCAN+rVV10": -0.52, "rev-vdW-DF2": -0.47, "optB88-vdW": -0.66}, {"member": "TiBr₄ [titanium tetrabromide]", "r²SCAN+rVV10": -0.57, "rev-vdW-DF2": -0.51, "optB88-vdW": -0.67}, {"member": "TiI₄ [titanium tetraiodide]", "r²SCAN+rVV10": -0.62, "rev-vdW-DF2": -0.56, "optB88-vdW": -0.75}]}, {"quantity": "the energy of the fastest reaction's top on the full layer, from the reactants, in eV"}, {"quantity": "the whole precursor's adsorption energy on the layer with one molecule missing, in eV", "methods_and_checks": ["Plane-wave PAW DFT on slabs in the DFT code. Learned potentials proposed the structures, r²SCAN+rVV10 converged them, and any other method is a single point on those. Energies have no zero-point terms. Each member has the fastest of its searched reactions, by transition-state theory at 250 °C and 10 Pa, so the sort can change along the series. A product can fall back until its by-product leaves, or until a further step uses it up, which is assumed to take a second. An H atom that splits off an arriving molecule on a metal is assumed not to return. The layer is one packing in a small periodic cell, on an ideal slab, and a missing molecule repeats in every cell. A real layer has a range of gaps, and boundaries and dirt, and can spread aside to make room. A co-reactant can also change it, as by hydrolysing a silane's remaining ligands. So these numbers don't say whether a real film grows. No barrier in a layer has been checked against a measurement. Forty cases on layers were searched again, from another seed and with twice the effort. In r²SCAN+rVV10, 76 bound states moved by 0.06 eV on average (5% of the binding), and three were lower by 0.2 to 0.9 eV. 126 reactions' tops moved by 0.15 eV (13% of their mean distance from the gas's level): 12 were lower by 0.2 to 1.3 eV, and 14 higher by 0.2 to 1.0. So the fastest rate at 250 °C moved over a hundredfold on 17 of 75 faces. Both searches share their potentials and their rules for sites, and can miss the same path. These are calculated steps on ideal slabs, and no forecast of whether or where a film grows, even where the methods agree. A rule that we built on such steps called 22 of 50 published cases of selective deposition rightly (44%), where always saying “no selectivity” gets 25."], "members": [{"member": "AlCl₃ [aluminium trichloride]", "r²SCAN+rVV10": -0.58, "rev-vdW-DF2": -0.47, "optB88-vdW": -0.65}, {"member": "AlEt₃ [triethylaluminium]", "r²SCAN+rVV10": -0.7, "rev-vdW-DF2": -0.6}, {"member": "AlHMe₂ [hydridodimethylaluminium]", "r²SCAN+rVV10": -1.62, "rev-vdW-DF2": -1.29, "optB88-vdW": -1.4}, {"member": "AlH₃(NMe₃) [trihydrido(trimethylamine)aluminium]", "note": "It binds more strongly beyond a barrier to its entry.", "r²SCAN+rVV10": -0.4, "rev-vdW-DF2": -0.35, "optB88-vdW": -0.56}, {"member": "AlMe₂(OiPr) [isopropoxodimethylaluminium]", "r²SCAN+rVV10": -0.9, "rev-vdW-DF2": -0.59, "optB88-vdW": -0.95}, {"member": "AlMe₃ [trimethylaluminium]", "r²SCAN+rVV10": -0.55, "rev-vdW-DF2": -0.31, "optB88-vdW": -0.58}, {"member": "Co(CO)₃(NO) [tricarbonyl(nitrosyl)cobalt]", "r²SCAN+rVV10": -0.49, "rev-vdW-DF2": -0.41, "optB88-vdW": -0.64}, {"member": "CoCp(CO)₂ [dicarbonyl(cyclopentadienyl)cobalt]", "r²SCAN+rVV10": -0.5, "rev-vdW-DF2": -0.41, "optB88-vdW": -0.65}, {"member": "Hf(NEtMe)₄ [tetrakis(ethylmethylamido)hafnium]", "r²SCAN+rVV10": -0.68, "rev-vdW-DF2": -0.58, "optB88-vdW": -0.93}, {"member": "HfCl₄ [hafnium tetrachloride]", "r²SCAN+rVV10": -0.52, "rev-vdW-DF2": -0.45, "optB88-vdW": -0.69}, {"member": "HfCp(OMe)₃ [(cyclopentadienyl)trimethoxohafnium]", "r²SCAN+rVV10": -0.83, "rev-vdW-DF2": -0.67, "optB88-vdW": -1.05}, {"member": "HfCp₂Cl₂ [dichlorobis(cyclopentadienyl)hafnium]", "r²SCAN+rVV10": -0.63, "rev-vdW-DF2": -0.53, "optB88-vdW": -0.83}, {"member": "HfI₄ [hafnium tetraiodide]", "r²SCAN+rVV10": -0.66, "rev-vdW-DF2": -0.56, "optB88-vdW": -0.83}, {"member": "MoCl₅ [molybdenum pentachloride]", "note": "It binds more strongly beyond a barrier to its entry. It's held by a transfer of charge, with no bond, and so this depends on its coverage.", "r²SCAN+rVV10": -1.76, "rev-vdW-DF2": -1.38, "optB88-vdW": -1.65}, {"member": "MoO₂Cl₂ [dichlorodioxomolybdenum]", "r²SCAN+rVV10": -1.29, "rev-vdW-DF2": -0.79, "optB88-vdW": -0.95}, {"member": "NiCp₂ [bis(cyclopentadienyl)nickel]", "r²SCAN+rVV10": -0.5, "rev-vdW-DF2": -0.18, "optB88-vdW": -0.5}, {"member": "Ru(EtCp)₂ [bis(ethylcyclopentadienyl)ruthenium]", "r²SCAN+rVV10": -0.77, "rev-vdW-DF2": -0.68, "optB88-vdW": -1.03}, {"member": "Ru(cymene)(chd) [(1,3-cyclohexadiene)(p-cymene)ruthenium]", "r²SCAN+rVV10": -0.76, "rev-vdW-DF2": -0.65, "optB88-vdW": -1.0}, {"member": "RuO₄ [ruthenium tetroxide]", "r²SCAN+rVV10": -3.24, "rev-vdW-DF2": -2.38, "optB88-vdW": -2.56}, {"member": "Si(NCO)₄ [tetrakis(isocyanato)silane]", "r²SCAN+rVV10": -0.76, "rev-vdW-DF2": -0.6, "optB88-vdW": -0.95}, {"member": "SiH₂(NEt₂)₂ [bis(diethylamino)silane]", "r²SCAN+rVV10": -0.67, "rev-vdW-DF2": -0.57, "optB88-vdW": -0.95}, {"member": "SiH₂I₂ [diiodosilane]", "r²SCAN+rVV10": -0.85, "rev-vdW-DF2": -0.67, "optB88-vdW": -0.9}, {"member": "SiH₃(NiPr₂) [(diisopropylamino)silane]", "r²SCAN+rVV10": -0.54, "rev-vdW-DF2": -0.47, "optB88-vdW": -0.75}, {"member": "Si₂Cl₆ [hexachlorodisilane]", "r²SCAN+rVV10": -0.57, "rev-vdW-DF2": -0.53, "optB88-vdW": -0.81}, {"member": "TaCl₅ [tantalum pentachloride]", "r²SCAN+rVV10": -0.75, "rev-vdW-DF2": -0.64, "optB88-vdW": -0.91}, {"member": "TiBr₄ [titanium tetrabromide]", "r²SCAN+rVV10": -0.86, "rev-vdW-DF2": -0.71, "optB88-vdW": -0.97}, {"member": "TiI₄ [titanium tetraiodide]", "r²SCAN+rVV10": -0.94, "rev-vdW-DF2": -0.77, "optB88-vdW": -1.05}]}, {"quantity": "the energy of the fastest reaction's top on the layer with one molecule missing, from the reactants, in eV"}]}